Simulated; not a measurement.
{"material": "amorphous Mg₅₅Si₃₇Ta₈ oxynitride with 8% N", "family": "silicate, aluminate and oxynitride glasses", "design": {"Al": 0, "Mg": 55, "Sr": 0, "La": 0, "Y": 0, "Sc": 0, "Ta": 8, "Ti": 0, "nitrogen": 8}, "nominal_atomic_percent": {"Mg": 22.61, "Si": 15.21, "Ta": 3.29, "O": 54.18, "N": 4.71}, "method": "One small cell of this glass, which a learned potential quenched from the melt. r²SCAN in the DFT code relaxed the atoms without spin, in a cell whose volume the potential had set, and HSE06 was run on the result. A gap lies between a cell's highest filled and lowest empty levels at Γ, so tail and defect states count. The formation energy is from the elements' crystals and O₂ and N₂ molecules, with no correction. The quench is many orders of magnitude faster than any real melt's, and the glass has no hydrogen or pores, so a deposited film may be denser or lighter. This composition may crystallise, unmix or lose nitrogen when it is really melted.", "check_against_measurements": "None of these values has been checked against measurements.", "atoms_in_the_cell": {"Mg": 18, "N": 3, "O": 43, "Si": 11, "Ta": 3}, "shows_crystalline_order": false, "formation_energy_ev_per_atom": -2.779, "r2scan_gap_ev": 3.849, "hse06_gap_ev": 4.851, "relaxation": {"converged": true, "steps": 6, "energy_change_ev": -0.122, "largest_force_left_ev_per_angstrom": 0.057}, "structure_from_the_learned_potential": {"cubic_cell_side_angstrom": 9.855, "positions_angstrom": {"Mg": [[7.745, 9.754, 3.92], [8.021, 4.011, 7.143], [8.573, 6.879, 7.391], [1.299, 3.534, 6.46], [5.948, 0.303, 6.776], [3.204, 1.521, 5.723], [0.198, 8.062, 4.798], [9.143, 1.36, 6.033], [4.192, 6.524, 1.632], [3.601, 0.525, 8.667], [6.114, 2.32, 4.343], [0.493, 9.28, 1.319], [4.117, 0.566, 2.562], [2.227, 2.334, 1.168], [8.592, 3.201, 1.322], [7.071, 5.7, 9.485], [5.322, 5.159, 6.749], [1.372, 5.312, 2.034]], "N": [[9.732, 2.869, 8.023], [6.95, 2.177, 0.624], [3.801, 6.274, 7.641]], "O": [[5.327, 4.116, 5.079], [2.448, 8.846, 7.864], [7.945, 8.08, 5.005], [5.143, 4.713, 2.407], [1.636, 4.809, 8.213], [6.353, 4.167, 8.297], [0.351, 8.282, 9.467], [7.581, 4.966, 1.318], [5.205, 1.661, 7.966], [3.035, 6.066, 3.246], [8.875, 5.294, 8.519], [0.294, 7.712, 6.783], [9.812, 5.158, 3.475], [4.048, 1.568, 0.592], [1.077, 7.864, 2.918], [7.395, 5.766, 6.178], [3.744, 8.434, 2.623], [9.151, 3.491, 5.562], [5.031, 8.817, 8.176], [0.434, 3.997, 0.64], [2.629, 6.075, 0.467], [1.776, 0.837, 2.583], [4.233, 9.753, 5.956], [7.48, 3.735, 3.51], [5.388, 7.261, 5.606], [0.183, 0.309, 7.544], [2.365, 1.857, 7.611], [6.279, 9.393, 0.474], [4.12, 2.119, 3.999], [2.495, 3.682, 2.501], [6.201, 0.722, 2.853], [6.822, 6.335, 3.524], [9.619, 2.511, 3.127], [7.221, 1.133, 5.534], [3.926, 4.077, 9.366], [2.483, 7.864, 5.102], [9.661, 0.168, 4.388], [5.527, 6.87, 0.311], [8.487, 0.121, 1.88], [1.38, 1.887, 5.137], [2.654, 4.285, 5.389], [1.21, 1.128, 0.003], [7.281, 7.557, 8.564]], "Si": [[3.05, 5.407, 8.904], [0.24, 4.289, 8.912], [6.88, 6.86, 5.059], [0.914, 1.575, 8.35], [9.106, 3.86, 4.002], [7.024, 0.655, 1.395], [0.786, 1.324, 3.744], [2.604, 7.643, 3.466], [0.815, 8.651, 7.999], [6.012, 8.162, 9.324], [6.719, 4.98, 2.661]], "Ta": [[3.768, 7.915, 6.607], [5.391, 2.768, 9.429], [3.714, 4.11, 3.903]]}}, "structure_relaxed_by_dft": {"cubic_cell_side_angstrom": 9.855, "positions_angstrom": {"Mg": [[7.741, 9.774, 3.92], [7.976, 4.018, 7.131], [8.602, 6.864, 7.438], [1.301, 3.554, 6.432], [5.977, 0.322, 6.802], [3.195, 1.491, 5.696], [0.173, 8.074, 4.784], [9.155, 1.39, 6.042], [4.184, 6.522, 1.637], [3.596, 0.528, 8.672], [6.105, 2.338, 4.348], [0.49, 9.283, 1.27], [4.159, 0.575, 2.556], [2.225, 2.313, 1.163], [8.556, 3.236, 1.341], [7.052, 5.717, 9.483], [5.251, 5.127, 6.748], [1.397, 5.284, 2.031]], "N": [[9.739, 2.836, 8.004], [6.961, 2.188, 0.623], [3.76, 6.285, 7.655]], "O": [[5.328, 4.078, 5.093], [2.454, 8.85, 7.831], [7.913, 8.099, 5.001], [5.141, 4.684, 2.392], [1.62, 4.806, 8.216], [6.318, 4.18, 8.3], [0.355, 8.256, 9.422], [7.566, 5.0, 1.321], [5.24, 1.647, 8.022], [3.033, 6.075, 3.252], [8.862, 5.245, 8.523], [0.295, 7.697, 6.753], [9.808, 5.161, 3.449], [4.06, 1.561, 0.615], [1.089, 7.887, 2.954], [7.423, 5.78, 6.187], [3.745, 8.45, 2.633], [9.144, 3.525, 5.565], [5.043, 8.819, 8.186], [0.425, 3.961, 0.633], [2.609, 6.076, 0.489], [1.735, 0.83, 2.557], [4.277, 9.787, 5.983], [7.481, 3.742, 3.495], [5.392, 7.23, 5.642], [0.201, 0.293, 7.513], [2.388, 1.855, 7.571], [6.29, 9.392, 0.489], [4.11, 2.113, 3.981], [2.486, 3.648, 2.51], [6.226, 0.741, 2.848], [6.777, 6.333, 3.548], [9.597, 2.522, 3.132], [7.231, 1.178, 5.564], [3.888, 4.059, 9.359], [2.539, 7.87, 5.116], [9.647, 0.186, 4.407], [5.505, 6.876, 0.31], [8.508, 0.12, 1.862], [1.376, 1.911, 5.111], [2.683, 4.308, 5.397], [1.278, 1.077, 9.808], [7.289, 7.558, 8.573]], "Si": [[3.031, 5.405, 8.931], [0.236, 4.249, 8.909], [6.888, 6.854, 5.076], [0.946, 1.552, 8.313], [9.097, 3.875, 3.993], [7.05, 0.664, 1.388], [0.766, 1.328, 3.73], [2.614, 7.656, 3.481], [0.829, 8.633, 7.966], [6.018, 8.16, 9.341], [6.703, 4.986, 2.666]], "Ta": [[3.811, 7.932, 6.635], [5.387, 2.767, 9.459], [3.699, 4.1, 3.902]]}}, "run_times": ["a learned potential's quench at 7 K/ps in LAMMPS, 4 melts to a run, 4 runs (399 to 401 atoms): 4,792 to 4,815 s each on 4 vCPUs (AMD EPYC).", "a learned potential's quench of 6 small cells in LAMMPS (80 atoms): 246 s on 4 vCPUs (AMD EPYC).", "r²SCAN relaxation, 6 runs (78 to 81 atoms): 21 to 76 s each on 16 vCPUs (AMD EPYC).", "r²SCAN single point, 6 runs (78 to 81 atoms): 5 to 8 s each on 16 vCPUs (AMD EPYC).", "HSE06 single point, 6 runs (78 to 81 atoms): 26 to 54 s each on 16 vCPUs (AMD EPYC)."]}